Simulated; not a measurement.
{"series": "Selective deposition: MoO₂Cl₂ [dichlorodioxomolybdenum] on a layer of each inhibitor on amorphous Al₂O₃ with 7.2 OH per nm²", "what_changes": "the inhibitor", "about": "These values are gathered from the members' own records, and the series may have further members that aren't given here. A pair of members is compared in the methods that have both. The methods disagree on it if two put it in opposite orders, each by more than any stated margin, and it's otherwise too close to tell if one is within that margin. Signs are counted likewise. A percentage is null where the mean size is within the margin. Agreement between methods doesn't show that they're right.", "quantities": [{"quantity": "the whole precursor's adsorption energy on the full layer, in eV", "methods_and_checks": ["Plane-wave PAW DFT on slabs in the DFT code. Learned potentials proposed the structures, r²SCAN+rVV10 converged them, and any other method is a single point on those. Energies have no zero-point terms. Each member has the fastest of its searched reactions, by transition-state theory at 250 °C and 10 Pa, so the sort can change along the series. A product can fall back until its by-product leaves, or until a further step uses it up, which is assumed to take a second. An H atom that splits off an arriving molecule on a metal is assumed not to return. The layer is one packing in a small periodic cell, on an ideal slab, and a missing molecule repeats in every cell. A real layer has a range of gaps, and boundaries and dirt, and can spread aside to make room. A co-reactant can also change it, as by hydrolysing a silane's remaining ligands. So these numbers don't say whether a real film grows. No barrier in a layer has been checked against a measurement. Forty cases on layers were searched again, from another seed and with twice the effort. In r²SCAN+rVV10, 76 bound states moved by 0.06 eV on average (5% of the binding), and three were lower by 0.2 to 0.9 eV. 126 reactions' tops moved by 0.15 eV (13% of their mean distance from the gas's level): 12 were lower by 0.2 to 1.3 eV, and 14 higher by 0.2 to 1.0. So the fastest rate at 250 °C moved over a hundredfold on 17 of 75 faces. Both searches share their potentials and their rules for sites, and can miss the same path. These are calculated steps on ideal slabs, and no forecast of whether or where a film grows, even where the methods agree. A rule that we built on such steps called 22 of 50 published cases of selective deposition rightly (44%), where always saying “no selectivity” gets 25."], "members": [{"member": "AcOH [acetic acid]", "r²SCAN+rVV10": -0.94, "rev-vdW-DF2": -0.73, "optB88-vdW": -0.9, "HSE06-D3(BJ)": -0.96, "ωB97M-V": -1.0}, {"member": "BuNH₂ [butylamine]", "r²SCAN+rVV10": -0.97, "rev-vdW-DF2": -0.77, "optB88-vdW": -0.98, "HSE06-D3(BJ)": -1.12, "ωB97M-V": -1.02}, {"member": "BuPO₃H₂ [butylphosphonic acid]", "r²SCAN+rVV10": -0.44, "rev-vdW-DF2": -0.31, "optB88-vdW": -0.56, "HSE06-D3(BJ)": -0.46, "ωB97M-V": -0.52}, {"member": "CF₃COOH [trifluoroacetic acid]", "r²SCAN+rVV10": -0.79, "rev-vdW-DF2": -0.49, "optB88-vdW": -0.81, "HSE06-D3(BJ)": -0.71, "ωB97M-V": -0.77}, {"member": "CF₃C₂H₄SH [3,3,3-trifluoropropanethiol]", "r²SCAN+rVV10": -1.33, "rev-vdW-DF2": -1.19, "optB88-vdW": -1.43, "HSE06-D3(BJ)": -1.49, "ωB97M-V": -1.35}, {"member": "EtI [iodoethane]", "r²SCAN+rVV10": -1.0, "rev-vdW-DF2": -0.78, "optB88-vdW": -1.04, "HSE06-D3(BJ)": -1.06, "ωB97M-V": -1.07}, {"member": "EtOH [ethanol]", "r²SCAN+rVV10": -0.9, "rev-vdW-DF2": -0.65, "optB88-vdW": -0.91, "HSE06-D3(BJ)": -0.94, "ωB97M-V": -0.99}, {"member": "EtSH [ethanethiol]", "r²SCAN+rVV10": -1.0, "rev-vdW-DF2": -0.83, "optB88-vdW": -1.01, "HSE06-D3(BJ)": -1.14}, {"member": "HBpin [pinacolborane]", "r²SCAN+rVV10": -0.61, "rev-vdW-DF2": -0.5, "optB88-vdW": -0.76, "HSE06-D3(BJ)": -0.71, "ωB97M-V": -0.67}, {"member": "HCOOH [formic acid]", "r²SCAN+rVV10": -1.01, "rev-vdW-DF2": -0.83, "optB88-vdW": -1.07, "HSE06-D3(BJ)": -1.1, "ωB97M-V": -1.09}, {"member": "Hacac [acetylacetone (enol)]", "r²SCAN+rVV10": -0.42, "rev-vdW-DF2": -0.35, "HSE06-D3(BJ)": -0.46}, {"member": "HexSH [hexanethiol]", "r²SCAN+rVV10": -0.52, "rev-vdW-DF2": -0.31, "optB88-vdW": -0.5, "HSE06-D3(BJ)": -0.74, "ωB97M-V": -0.54}, {"member": "Hhfac [hexafluoroacetylacetone (enol)]", "r²SCAN+rVV10": -0.49, "rev-vdW-DF2": -0.36, "optB88-vdW": -0.58, "HSE06-D3(BJ)": -0.45, "ωB97M-V": -0.47}, {"member": "Hthd [2,2,6,6-tetramethyl-3,5-heptanedione (enol)]", "r²SCAN+rVV10": -0.38, "rev-vdW-DF2": -0.28, "optB88-vdW": -0.46, "HSE06-D3(BJ)": -0.44}, {"member": "IiPr [1,3-diisopropylimidazol-2-ylidene]", "r²SCAN+rVV10": -1.76, "rev-vdW-DF2": -1.57, "optB88-vdW": -1.82, "HSE06-D3(BJ)": -1.87, "ωB97M-V": -1.73}, {"member": "MeSH [methanethiol]", "r²SCAN+rVV10": -1.14, "rev-vdW-DF2": -0.98, "optB88-vdW": -1.16, "HSE06-D3(BJ)": -1.4}, {"member": "OctPO₃H₂ [octylphosphonic acid]", "r²SCAN+rVV10": -0.44, "rev-vdW-DF2": -0.34, "optB88-vdW": -0.51, "HSE06-D3(BJ)": -0.51, "ωB97M-V": -0.45}, {"member": "PhPO₃H₂ [phenylphosphonic acid]", "r²SCAN+rVV10": -0.48, "rev-vdW-DF2": -0.3, "optB88-vdW": -0.54, "HSE06-D3(BJ)": -0.6}, {"member": "Si(nBu)(OH)₃ [butyltrihydroxysilane]", "r²SCAN+rVV10": -1.11, "rev-vdW-DF2": -0.73, "optB88-vdW": -1.01, "HSE06-D3(BJ)": -1.06}, {"member": "Si(nPr)Cl₃ [trichloro(propyl)silane]", "r²SCAN+rVV10": -0.74, "rev-vdW-DF2": -0.62, "optB88-vdW": -0.86, "HSE06-D3(BJ)": -0.89, "ωB97M-V": -0.76}, {"member": "SiH₃(nBu) [butylsilane]", "r²SCAN+rVV10": -0.76, "rev-vdW-DF2": -0.62, "optB88-vdW": -0.82, "HSE06-D3(BJ)": -0.9, "ωB97M-V": -0.83}, {"member": "SiMe(NMe₂)₃ [tris(dimethylamino)(methyl)silane]", "r²SCAN+rVV10": -1.28, "rev-vdW-DF2": -1.04, "optB88-vdW": -1.28, "HSE06-D3(BJ)": -1.27}, {"member": "SiMe₂(C₂H₄CF₃)(NMe₂) [(dimethylamino)dimethyl(3,3,3-trifluoropropyl)silane]", "r²SCAN+rVV10": -0.45, "rev-vdW-DF2": -0.37, "optB88-vdW": -0.56, "HSE06-D3(BJ)": -0.5, "ωB97M-V": -0.43}, {"member": "SiMe₂(NMe₂)₂ [bis(dimethylamino)dimethylsilane]", "r²SCAN+rVV10": -1.5, "rev-vdW-DF2": -1.2, "optB88-vdW": -1.45, "HSE06-D3(BJ)": -1.65}, {"member": "SiMe₂(nBu)(NMe₂) [butyl(dimethylamino)dimethylsilane]", "r²SCAN+rVV10": -0.47, "rev-vdW-DF2": -0.37, "optB88-vdW": -0.57, "HSE06-D3(BJ)": -0.55, "ωB97M-V": -0.5}, {"member": "SiMe₂(nOct)(NMe₂) [(dimethylamino)dimethyl(octyl)silane]", "r²SCAN+rVV10": -0.63, "rev-vdW-DF2": -0.58, "optB88-vdW": -0.82, "HSE06-D3(BJ)": -0.76, "ωB97M-V": -0.66}, {"member": "SiMe₂Cl₂ [dichlorodimethylsilane]", "r²SCAN+rVV10": -0.44, "rev-vdW-DF2": -0.38, "optB88-vdW": -0.54, "HSE06-D3(BJ)": -0.54, "ωB97M-V": -0.47}, {"member": "SiMe₃(NEt₂) [(diethylamino)trimethylsilane]", "r²SCAN+rVV10": -0.6, "rev-vdW-DF2": -0.38, "optB88-vdW": -0.64, "HSE06-D3(BJ)": -0.67, "ωB97M-V": -0.61}, {"member": "SiMe₃(NHSiMe₃) [hexamethyldisilazane]", "r²SCAN+rVV10": -0.61, "rev-vdW-DF2": -0.38, "optB88-vdW": -0.64, "HSE06-D3(BJ)": -0.69, "ωB97M-V": -0.62}, {"member": "SiMe₃(NMe₂) [(dimethylamino)trimethylsilane]", "r²SCAN+rVV10": -0.65, "rev-vdW-DF2": -0.51, "optB88-vdW": -0.78, "HSE06-D3(BJ)": -0.85, "ωB97M-V": -0.69}, {"member": "SiMe₃Cl [chlorotrimethylsilane]", "r²SCAN+rVV10": -0.63, "rev-vdW-DF2": -0.46, "optB88-vdW": -0.71, "HSE06-D3(BJ)": -0.73, "ωB97M-V": -0.63}, {"member": "SiPh(OMe)₃ [trimethoxy(phenyl)silane]", "r²SCAN+rVV10": -0.85, "optB88-vdW": -0.82, "HSE06-D3(BJ)": -0.93, "ωB97M-V": -0.88}, {"member": "aniline", "r²SCAN+rVV10": -0.31, "rev-vdW-DF2": -0.26, "optB88-vdW": -0.39, "HSE06-D3(BJ)": -0.38}, {"member": "benzotriazole", "r²SCAN+rVV10": -0.5, "rev-vdW-DF2": -0.41, "optB88-vdW": -0.6, "HSE06-D3(BJ)": -0.6, "ωB97M-V": -0.55}, {"member": "ethanedithiol [1,2-ethanedithiol]", "r²SCAN+rVV10": -1.09, "rev-vdW-DF2": -0.9, "optB88-vdW": -1.1, "HSE06-D3(BJ)": -1.32, "ωB97M-V": -1.11}, {"member": "iPrOH [isopropanol]", "r²SCAN+rVV10": -0.57, "rev-vdW-DF2": -0.31, "optB88-vdW": -0.58, "HSE06-D3(BJ)": -0.57, "ωB97M-V": -0.66}, {"member": "nPrCOOH [butanoic acid]", "r²SCAN+rVV10": -0.48, "rev-vdW-DF2": -0.41, "optB88-vdW": -0.6, "HSE06-D3(BJ)": -0.54}, {"member": "phenol", "r²SCAN+rVV10": -0.59, "rev-vdW-DF2": -0.44, "optB88-vdW": -0.69, "HSE06-D3(BJ)": -0.7}, {"member": "pyridine", "r²SCAN+rVV10": -1.77, "rev-vdW-DF2": -1.48, "optB88-vdW": -1.74, "HSE06-D3(BJ)": -1.91, "ωB97M-V": -1.83}, {"member": "pyrrole", "r²SCAN+rVV10": -1.06, "rev-vdW-DF2": -0.97, "optB88-vdW": -1.17, "HSE06-D3(BJ)": -1.04}, {"member": "tBuCOOH [pivalic acid]", "r²SCAN+rVV10": -0.33, "rev-vdW-DF2": -0.27, "optB88-vdW": -0.42, "HSE06-D3(BJ)": -0.39}, {"member": "triazole [1,2,4-triazole]", "r²SCAN+rVV10": -1.37, "rev-vdW-DF2": -1.14, "optB88-vdW": -1.37, "HSE06-D3(BJ)": -1.39}]}, {"quantity": "the energy of the fastest reaction's top on the full layer, from the reactants, in eV"}, {"quantity": "the whole precursor's adsorption energy on the layer with one molecule missing, in eV", "methods_and_checks": ["Plane-wave PAW DFT on slabs in the DFT code. Learned potentials proposed the structures, r²SCAN+rVV10 converged them, and any other method is a single point on those. Energies have no zero-point terms. Each member has the fastest of its searched reactions, by transition-state theory at 250 °C and 10 Pa, so the sort can change along the series. A product can fall back until its by-product leaves, or until a further step uses it up, which is assumed to take a second. An H atom that splits off an arriving molecule on a metal is assumed not to return. The layer is one packing in a small periodic cell, on an ideal slab, and a missing molecule repeats in every cell. A real layer has a range of gaps, and boundaries and dirt, and can spread aside to make room. A co-reactant can also change it, as by hydrolysing a silane's remaining ligands. So these numbers don't say whether a real film grows. No barrier in a layer has been checked against a measurement. Forty cases on layers were searched again, from another seed and with twice the effort. In r²SCAN+rVV10, 76 bound states moved by 0.06 eV on average (5% of the binding), and three were lower by 0.2 to 0.9 eV. 126 reactions' tops moved by 0.15 eV (13% of their mean distance from the gas's level): 12 were lower by 0.2 to 1.3 eV, and 14 higher by 0.2 to 1.0. So the fastest rate at 250 °C moved over a hundredfold on 17 of 75 faces. Both searches share their potentials and their rules for sites, and can miss the same path. These are calculated steps on ideal slabs, and no forecast of whether or where a film grows, even where the methods agree. A rule that we built on such steps called 22 of 50 published cases of selective deposition rightly (44%), where always saying “no selectivity” gets 25."], "members": [{"member": "AcOH [acetic acid]", "r²SCAN+rVV10": -1.17, "rev-vdW-DF2": -0.89, "optB88-vdW": -1.13, "HSE06-D3(BJ)": -1.22, "ωB97M-V": -1.19}, {"member": "BuNH₂ [butylamine]", "r²SCAN+rVV10": -1.35, "rev-vdW-DF2": -1.06, "optB88-vdW": -1.24, "HSE06-D3(BJ)": -1.33, "ωB97M-V": -1.31}, {"member": "BuPO₃H₂ [butylphosphonic acid]", "r²SCAN+rVV10": -1.21, "rev-vdW-DF2": -0.9, "optB88-vdW": -1.22, "HSE06-D3(BJ)": -1.22, "ωB97M-V": -1.37}, {"member": "CF₃COOH [trifluoroacetic acid]", "r²SCAN+rVV10": -1.2, "rev-vdW-DF2": -0.92, "optB88-vdW": -1.16, "HSE06-D3(BJ)": -1.19, "ωB97M-V": -1.13}, {"member": "CF₃C₂H₄SH [3,3,3-trifluoropropanethiol]", "r²SCAN+rVV10": -1.38, "rev-vdW-DF2": -1.16, "optB88-vdW": -1.4, "HSE06-D3(BJ)": -1.56}, {"member": "EtI [iodoethane]", "r²SCAN+rVV10": -1.18, "rev-vdW-DF2": -0.84, "optB88-vdW": -1.07, "HSE06-D3(BJ)": -1.22, "ωB97M-V": -1.23}, {"member": "EtOH [ethanol]", "r²SCAN+rVV10": -0.95, "rev-vdW-DF2": -0.82, "optB88-vdW": -1.03, "HSE06-D3(BJ)": -0.94}, {"member": "EtSH [ethanethiol]", "r²SCAN+rVV10": -1.18, "rev-vdW-DF2": -0.98, "optB88-vdW": -1.14, "HSE06-D3(BJ)": -1.29, "ωB97M-V": -1.16}, {"member": "HBpin [pinacolborane]", "r²SCAN+rVV10": -1.48, "rev-vdW-DF2": -1.15, "optB88-vdW": -1.4, "HSE06-D3(BJ)": -1.64, "ωB97M-V": -1.58}, {"member": "HCOOH [formic acid]", "r²SCAN+rVV10": -0.91, "rev-vdW-DF2": -0.73, "optB88-vdW": -0.94, "HSE06-D3(BJ)": -0.96, "ωB97M-V": -0.88}, {"member": "Hacac [acetylacetone (enol)]", "note": "It binds more strongly beyond a barrier to its entry.", "r²SCAN+rVV10": -0.39, "rev-vdW-DF2": -0.3, "optB88-vdW": -0.47, "HSE06-D3(BJ)": -0.47}, {"member": "HexSH [hexanethiol]", "r²SCAN+rVV10": -1.1, "rev-vdW-DF2": -0.89, "optB88-vdW": -1.08, "HSE06-D3(BJ)": -1.31}, {"member": "Hhfac [hexafluoroacetylacetone (enol)]", "r²SCAN+rVV10": -0.81, "rev-vdW-DF2": -0.48, "optB88-vdW": -0.77, "HSE06-D3(BJ)": -0.61, "ωB97M-V": -0.74}, {"member": "Hthd [2,2,6,6-tetramethyl-3,5-heptanedione (enol)]", "r²SCAN+rVV10": -1.66, "rev-vdW-DF2": -1.46, "optB88-vdW": -1.71, "HSE06-D3(BJ)": -1.8}, {"member": "MeSH [methanethiol]", "r²SCAN+rVV10": -1.36, "rev-vdW-DF2": -1.2, "optB88-vdW": -1.37, "HSE06-D3(BJ)": -1.63}, {"member": "OctPO₃H₂ [octylphosphonic acid]", "r²SCAN+rVV10": -0.96, "rev-vdW-DF2": -0.68, "optB88-vdW": -0.94, "HSE06-D3(BJ)": -0.92, "ωB97M-V": -1.12}, {"member": "PhPO₃H₂ [phenylphosphonic acid]", "r²SCAN+rVV10": -1.15, "rev-vdW-DF2": -0.87, "optB88-vdW": -1.15, "HSE06-D3(BJ)": -1.3, "ωB97M-V": -1.28}, {"member": "Si(nBu)(OH)₃ [butyltrihydroxysilane]", "r²SCAN+rVV10": -1.4, "rev-vdW-DF2": -1.18, "optB88-vdW": -1.45, "HSE06-D3(BJ)": -1.48}, {"member": "Si(nPr)Cl₃ [trichloro(propyl)silane]", "r²SCAN+rVV10": -1.13, "rev-vdW-DF2": -0.92, "optB88-vdW": -1.11, "HSE06-D3(BJ)": -1.28, "ωB97M-V": -1.13}, {"member": "SiH₃(nBu) [butylsilane]", "r²SCAN+rVV10": -0.79, "rev-vdW-DF2": -0.57, "optB88-vdW": -0.72, "HSE06-D3(BJ)": -0.91, "ωB97M-V": -0.74}, {"member": "SiMe(NMe₂)₃ [tris(dimethylamino)(methyl)silane]", "r²SCAN+rVV10": -1.53, "rev-vdW-DF2": -1.23, "optB88-vdW": -1.48, "HSE06-D3(BJ)": -1.54}, {"member": "SiMe₂(C₂H₄CF₃)(NMe₂) [(dimethylamino)dimethyl(3,3,3-trifluoropropyl)silane]", "r²SCAN+rVV10": -1.52, "rev-vdW-DF2": -1.33, "optB88-vdW": -1.53, "HSE06-D3(BJ)": -1.61, "ωB97M-V": -1.45}, {"member": "SiMe₂(NMe₂)₂ [bis(dimethylamino)dimethylsilane]", "r²SCAN+rVV10": -1.45, "rev-vdW-DF2": -1.23, "optB88-vdW": -1.39, "HSE06-D3(BJ)": -1.54, "ωB97M-V": -1.4}, {"member": "SiMe₂(nBu)(NMe₂) [butyl(dimethylamino)dimethylsilane]", "r²SCAN+rVV10": -1.01, "rev-vdW-DF2": -0.74, "optB88-vdW": -0.98, "HSE06-D3(BJ)": -1.15, "ωB97M-V": -1.07}, {"member": "SiMe₂(nOct)(NMe₂) [(dimethylamino)dimethyl(octyl)silane]", "note": "It binds more strongly beyond a barrier to its entry.", "r²SCAN+rVV10": -0.52, "rev-vdW-DF2": -0.45, "optB88-vdW": -0.67, "HSE06-D3(BJ)": -0.64, "ωB97M-V": -0.54}, {"member": "SiMe₂Cl₂ [dichlorodimethylsilane]", "r²SCAN+rVV10": -0.66, "rev-vdW-DF2": -0.54, "optB88-vdW": -0.8, "HSE06-D3(BJ)": -0.84, "ωB97M-V": -0.69}, {"member": "SiMe₃(NEt₂) [(diethylamino)trimethylsilane]", "r²SCAN+rVV10": -1.25, "rev-vdW-DF2": -0.95, "optB88-vdW": -1.2, "HSE06-D3(BJ)": -1.26, "ωB97M-V": -1.26}, {"member": "SiMe₃(NHSiMe₃) [hexamethyldisilazane]", "r²SCAN+rVV10": -1.25, "rev-vdW-DF2": -0.96, "optB88-vdW": -1.2, "HSE06-D3(BJ)": -1.26, "ωB97M-V": -1.26}, {"member": "SiMe₃(NMe₂) [(dimethylamino)trimethylsilane]", "r²SCAN+rVV10": -1.44, "rev-vdW-DF2": -1.25, "optB88-vdW": -1.49, "HSE06-D3(BJ)": -1.59, "ωB97M-V": -1.43}, {"member": "SiMe₃Cl [chlorotrimethylsilane]", "r²SCAN+rVV10": -1.19, "rev-vdW-DF2": -0.93, "optB88-vdW": -1.17, "HSE06-D3(BJ)": -1.21, "ωB97M-V": -1.18}, {"member": "SiPh(OMe)₃ [trimethoxy(phenyl)silane]", "r²SCAN+rVV10": -1.41, "rev-vdW-DF2": -1.1, "optB88-vdW": -1.37, "HSE06-D3(BJ)": -1.57, "ωB97M-V": -1.49}, {"member": "aniline", "r²SCAN+rVV10": -0.62, "rev-vdW-DF2": -0.4, "optB88-vdW": -0.68, "HSE06-D3(BJ)": -0.57}, {"member": "benzotriazole", "r²SCAN+rVV10": -1.33, "rev-vdW-DF2": -1.19, "optB88-vdW": -1.37, "HSE06-D3(BJ)": -1.39, "ωB97M-V": -1.33}, {"member": "ethanedithiol [1,2-ethanedithiol]", "r²SCAN+rVV10": -1.46, "rev-vdW-DF2": -1.31, "optB88-vdW": -1.51, "HSE06-D3(BJ)": -1.63, "ωB97M-V": -1.41}, {"member": "iPrOH [isopropanol]", "r²SCAN+rVV10": -1.26, "rev-vdW-DF2": -1.02, "optB88-vdW": -1.25, "HSE06-D3(BJ)": -1.32}, {"member": "nPrCOOH [butanoic acid]", "r²SCAN+rVV10": -1.17, "rev-vdW-DF2": -1.02, "optB88-vdW": -1.31, "HSE06-D3(BJ)": -1.3, "ωB97M-V": -1.21}, {"member": "phenol", "r²SCAN+rVV10": -1.07, "rev-vdW-DF2": -1.03, "optB88-vdW": -1.25, "HSE06-D3(BJ)": -1.15}, {"member": "pyrrole", "r²SCAN+rVV10": -1.24, "rev-vdW-DF2": -1.08, "optB88-vdW": -1.23, "HSE06-D3(BJ)": -1.22}, {"member": "tBuCOOH [pivalic acid]", "r²SCAN+rVV10": -1.14, "rev-vdW-DF2": -0.86, "optB88-vdW": -1.13, "HSE06-D3(BJ)": -1.18, "ωB97M-V": -1.08}, {"member": "triazole [1,2,4-triazole]", "r²SCAN+rVV10": -1.43, "rev-vdW-DF2": -1.25, "optB88-vdW": -1.46, "HSE06-D3(BJ)": -1.55, "ωB97M-V": -1.43}]}, {"quantity": "the energy of the fastest reaction's top on the layer with one molecule missing, from the reactants, in eV"}]}